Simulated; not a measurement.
{"material": "I4/mmm TiAl₃(001) on R-3m YOF(0001)", "family": "metals on semiconductors and insulators", "design": {"substrate": "YOF", "film": "TiAl3", "fit": 1}, "method": "One abrupt interface between two stoichiometric slabs in vacuum, at 0 K, with the film strained to the substrate. Each crystal was relaxed beforehand in r²SCAN+rVV10 in VASP. The learned potential PET-MAD ranked its faces and endings, and with D3 chose the arrangement, and but for a ferromagnet set the film's thinning and inner displacements and each slab's far face, which DFT holds as they are. r²SCAN+rVV10 in our DFT code (PAW, 480 eV, dipole correction) relaxed up to 6 Å on each side of the interface, and the same atoms of each slab alone, for up to three pairs of endings. The values are those of the pair with the highest work of separation less what its two cuts cost in the potential. Band edges are those of the unstrained bulk crystals in HSE06, plus any spin–orbit shift from r²SCAN in VASP, lined up by the atoms' potentials in each slab's middle, and followed to the interface along any field there.", "check_against_measurements": {"summary": "The barriers were compared with published measurements on 249 pairs, whatever face was measured and with a pair's two barriers related by its measured gap, and were 0.45 eV off for electrons and 0.53 for holes (root mean square), with the largest misses on wide gaps. Their differences between two substrates under one metal beat predicting none, though for electrons only narrowly without the gaps of over 5 eV, but those between two metals on one substrate didn't: they were 0.44 eV off against 0.38, though 70% of those measured at 0.2 eV or more had the right sign. The works were compared with those of 62 pairs, mostly from liquid drops on ceramics or glass and then raised by 28% (the median by which the solid metals' calculated surface energies exceed their liquids' measured surface tensions), and were 0.76 J/m² too high on average, most of all on nitrides, SiC and diamond, and their differences were worse than predicting none (1.04 against 0.54 J/m²). The dipole is unchecked. Where two metals' barriers were calculated to differ by 0.65 eV or more, the measured difference was typically a third of that, so a ranking of metals is the calculation's, and may not hold in real contacts. The 25 electron barriers that were calculated at 0.6 eV or less, with 1.5 eV or more for holes, were 0.5 eV too low on average. About a fifth of the library was added after this comparison: most of its magnets, ordered alloys and semimetals, every crystal of over 24 atoms, and those with Pr, Nd or a noble gas. Eleven electron barriers with those metals, seven of them Cr's, were then 0.77 eV off, or 0.43 without Cr on BN, which was 2.2 eV too low. Three more were stopped unfinished.", "properties": {"electron barrier": {"bar": "missed, with an error in a change of substrate of 0.63 eV, against a bar of 0.40 and 1.31 for predicting no change", "least_change_taken_as_resolved": "0.65 eV"}, "hole barrier": {"bar": "missed, with an error in a change of substrate of 0.80 eV, against a bar of 0.40 and 1.71 for predicting no change", "least_change_taken_as_resolved": "0.8 eV"}}, "failed": {"a barrier's change between two metals on one substrate": "an error of 0.44 eV, against a bar of 0.40 and 0.38 for predicting no change", "work of separation": "an error in a change of 1.04 J/m², against a bar of 0.45 and 0.54 for predicting no change"}}, "known_limit": "Against measurements of liquid metals on crystals with a gap, this method's works of separation did worse than predicting no change. They are those of ideal, clean faces, and can be many times the measured ones, above all on diamond, SiC and nitrides. Where a line on other endings gives only their values, their warnings weren't printed. Such an ending may have a field, charge in its bands, next to no gap or rearranged atoms, as about half of those in a test of junctions did. Our DFT code often warns that a k-mesh, which is shifted off Γ, lacks the crystal's symmetry. For 107 bulk crystals with that warning, the HSE06 gaps were within 0.1 eV of VASP's. Its effect on the slabs is untested.", "warnings": ["Nothing tests whether the two crystals would react, or whether this interface could be grown. Other faces, endings or oxygen contents can give very different values."], "substrate": {"formula": "YOF", "space_group": "R-3m", "lattice_lengths_A": [3.786, 3.786, 18.832], "face": "(0001)", "cells_in_the_ending": 1, "outer_planes_before_relaxing": "F, Y at 1.0 Å, O at 1.6 Å", "hse06_gap_eV": 6.66, "spin_orbit_coupling_included": true, "bare_ionisation_energy_eV": 7.53, "bare_electron_affinity_eV": 0.87}, "film": {"formula": "TiAl3", "space_group": "I4/mmm", "lattice_lengths_A": [3.816, 3.816, 8.548], "face": "(001)", "cells_in_the_ending": 1, "outer_planes_before_relaxing": "TiAl, Al₂ at 2.1 Å", "bare_work_function_eV": 4.32}, "fit": "5 cells of TiAl₃(001) on 6 of YOF(0001), with [100] along [1-210], in 74.5 Å² and 168 atoms; the film is strained by +3.1% and −0.8% in the plane and −0.3% along its normal", "values": {"electron_barrier_eV": 1.92, "hole_barrier_eV": 4.74, "work_of_separation_J_per_m2": 0.58, "shortest_distance_across_A": 2.06, "interface_dipole_eV": 1.53}, "standard_errors": {}, "definitions": {"electron_barrier_eV": "The substrate's conduction edge less the Fermi level.", "hole_barrier_eV": "The Fermi level less the substrate's valence edge.", "work_of_separation_J_per_m2": "The energy to part the interface into two relaxed slabs, with the film still strained.", "shortest_distance_across_A": "The shortest distance between an atom of the substrate and one of the film.", "interface_dipole_eV": "How far joining raises the film's levels against the substrate's, from where a common vacuum level puts them."}, "search": ["the learned potential PET-MAD, with D3's dispersion, relaxed 32 placings of 2 pairs of endings, and has a work of separation of 0.81 J/m² for this one", "YOF ends, before relaxing and in one cell of its face, in F, Y at 1.0 Å, O at 1.6 Å", "TiAl₃ ends, before relaxing and in one cell of its face, in TiAl, Al₂ at 2.1 Å"], "other_endings": ["in the same DFT with TiAl₃ ending in Al₂, TiAl at 2.1 Å, which ranks 0.19 J/m² behind: electron barrier 2.05 eV, hole barrier 4.61 eV, dipole +1.34 eV and work of separation 0.42 J/m²"], "bonding": "shortest distance across 2.06 Å (Ti–F, the film's atom first); contacts within 1.17 times their covalent radii and 0.7 Å of both atoms' shortest: Ti–F 6.7 per nm² at 2.06–2.42 Å, Al–Y 2.7 per nm² at 3.58 Å", "structure": {"cell_A": [[3.786, 0.0, 0.0], [0.0, 19.673, 0.0], [0.0, 0.0, 44.8]], "symbols": "F Y O O Y F F Y O O Y F F Y O O Y F F Y O O Y F F Y O O Y F F Y O O Y F F Y O O Y F F Y O O Y F F Y O O Y F F Y O O Y F F Y O O Y F F Y O O Y F F Y O O Y F F Y O O Y F F Y O O Y F F Y O O Y F F Y O O Y F F Y O O Y F Al Al Ti Al Al Al Ti Al Al Al Ti Al Al Al Ti Al Al Al Ti Al Al Al Ti Al Al Al Ti Al Al Al Ti Al Al Al Ti Al Al Al Ti Al Al Al Ti Al Al Al Ti Al Al Al Ti Al Al Al Ti Al Al Al Ti Al", "substrate_atoms": 108, "positions_from_the_learned_potential_A": [[1.9, 1.1, 7.18], [0.0, 2.19, 8.24], [0.0, 0.0, 8.82], [0.0, 2.19, 10.5], [1.89, 3.28, 11.06], [1.89, 1.09, 12.12], [1.89, 3.28, 13.48], [1.89, 1.09, 14.53], [0.0, 2.19, 15.08], [1.89, 1.09, 16.8], [0.0, 2.19, 17.35], [0.0, 0.0, 18.4], [0.02, 2.14, 19.79], [1.86, 3.26, 20.75], [1.97, 1.06, 21.39], [1.78, 3.24, 23.02], [2.02, 1.14, 23.62], [3.32, 2.75, 25.06], [0.0, 4.38, 7.18], [1.89, 5.46, 8.24], [1.89, 3.28, 8.82], [1.89, 5.47, 10.5], [3.79, 6.56, 11.06], [0.0, 4.37, 12.12], [3.79, 6.56, 13.48], [0.0, 4.37, 14.53], [1.89, 5.46, 15.08], [3.79, 4.37, 16.8], [1.89, 5.46, 17.35], [1.89, 3.28, 18.4], [1.85, 5.47, 19.77], [3.73, 6.56, 20.7], [3.73, 4.36, 21.3], [3.71, 6.56, 22.94], [3.71, 4.42, 23.5], [1.82, 5.45, 24.54], [1.9, 7.65, 7.18], [0.0, 8.74, 8.24], [0.0, 6.56, 8.82], [0.0, 8.74, 10.5], [1.89, 9.84, 11.06], [1.89, 7.65, 12.12], [1.89, 9.84, 13.48], [1.89, 7.65, 14.53], [0.0, 8.74, 15.08], [1.89, 7.65, 16.8], [0.0, 8.74, 17.35], [0.0, 6.56, 18.4], [3.77, 8.8, 19.79], [1.9, 9.84, 20.8], [1.84, 7.67, 21.3], [1.92, 9.77, 23.21], [1.81, 7.54, 23.52], [3.42, 7.99, 25.09], [0.0, 10.93, 7.18], [1.89, 12.02, 8.24], [1.89, 9.84, 8.82], [1.89, 12.02, 10.5], [3.79, 13.12, 11.06], [0.0, 10.93, 12.12], [3.79, 13.12, 13.48], [0.0, 10.93, 14.53], [1.89, 12.02, 15.08], [3.79, 10.93, 16.8], [1.89, 12.02, 17.35], [1.89, 9.84, 18.4], [1.91, 12.05, 19.85], [0.02, 13.13, 20.84], [0.01, 10.94, 21.45], [0.05, 13.11, 23.2], [0.05, 10.93, 23.66], [2.16, 11.9, 24.9], [1.9, 14.21, 7.18], [0.0, 15.3, 8.24], [0.0, 13.12, 8.82], [0.0, 15.3, 10.5], [1.89, 16.39, 11.06], [1.89, 14.21, 12.12], [1.89, 16.39, 13.48], [1.89, 14.21, 14.53], [0.0, 15.3, 15.08], [1.89, 14.21, 16.8], [0.0, 15.3, 17.35], [0.0, 13.12, 18.4], [0.01, 15.31, 19.86], [1.89, 16.41, 20.85], [1.92, 14.23, 21.48], [1.85, 16.44, 23.23], [1.92, 14.2, 23.71], [3.53, 15.34, 24.94], [0.0, 17.49, 7.18], [1.89, 18.58, 8.24], [1.89, 16.39, 8.82], [1.89, 18.58, 10.5], [3.79, 0.0, 11.06], [0.0, 17.49, 12.12], [3.79, 19.67, 13.48], [0.0, 17.49, 14.53], [1.89, 18.58, 15.08], [3.79, 17.49, 16.8], [1.89, 18.58, 17.35], [1.89, 16.39, 18.4], [1.91, 18.54, 19.83], [0.06, 19.67, 20.8], [3.77, 17.5, 21.48], [0.14, 0.07, 23.18], [3.76, 17.51, 23.71], [2.31, 18.86, 25.0], [1.03, 15.34, 37.62], [2.93, 17.3, 37.62], [2.93, 15.34, 35.6], [1.03, 17.3, 35.53], [2.93, 17.3, 33.44], [1.03, 15.34, 33.46], [1.03, 17.3, 31.35], [2.92, 15.34, 31.37], [1.03, 15.34, 29.24], [2.92, 17.29, 29.25], [2.87, 19.16, 27.06], [1.01, 17.26, 27.29], [1.03, 11.4, 37.62], [2.93, 13.37, 37.62], [2.93, 11.4, 35.6], [1.03, 13.37, 35.53], [2.93, 13.37, 33.44], [1.03, 11.4, 33.46], [1.03, 13.37, 31.35], [2.92, 11.41, 31.35], [1.02, 11.45, 29.21], [2.91, 13.39, 29.24], [2.97, 15.35, 27.07], [1.02, 13.45, 27.28], [1.03, 7.47, 37.62], [2.93, 9.44, 37.62], [2.93, 7.47, 35.6], [1.03, 9.43, 35.53], [2.93, 9.43, 33.44], [1.03, 7.47, 33.46], [1.03, 9.44, 31.33], [2.93, 7.47, 31.33], [1.04, 7.5, 29.18], [2.92, 9.47, 29.21], [2.85, 11.53, 27.07], [1.0, 9.57, 27.23], [1.03, 3.54, 37.62], [2.93, 5.5, 37.62], [2.93, 3.53, 35.6], [1.03, 5.5, 35.53], [2.93, 5.5, 33.44], [1.03, 3.53, 33.46], [1.04, 5.5, 31.3], [2.93, 3.53, 31.34], [1.04, 3.5, 29.19], [2.94, 5.5, 29.19], [2.98, 7.55, 27.05], [1.06, 5.47, 27.23], [1.03, 19.27, 37.62], [2.93, 1.57, 37.62], [2.93, 19.27, 35.6], [1.03, 1.57, 35.53], [2.93, 1.57, 33.44], [1.03, 19.27, 33.46], [1.03, 1.56, 31.33], [2.92, 19.27, 31.37], [1.03, 19.23, 29.23], [2.93, 1.54, 29.23], [2.97, 3.41, 27.04], [1.04, 1.44, 27.29]], "relaxed_positions_A": [[1.9, 1.1, 7.18], [0.0, 2.19, 8.24], [0.0, 0.0, 8.82], [0.0, 2.19, 10.5], [1.89, 3.28, 11.06], [1.89, 1.09, 12.12], [1.89, 3.28, 13.48], [1.89, 1.09, 14.53], [0.0, 2.19, 15.08], [1.89, 1.09, 16.8], [0.0, 2.19, 17.35], [0.0, 0.0, 18.4], [0.02, 2.14, 19.75], [1.85, 3.24, 20.77], [1.97, 1.05, 21.38], [1.77, 3.23, 22.98], [2.01, 1.15, 23.69], [3.34, 2.75, 24.97], [0.0, 4.38, 7.18], [1.89, 5.46, 8.24], [1.89, 3.28, 8.82], [1.89, 5.47, 10.5], [3.79, 6.56, 11.06], [0.0, 4.37, 12.12], [3.79, 6.56, 13.48], [0.0, 4.37, 14.53], [1.89, 5.46, 15.08], [3.79, 4.37, 16.8], [1.89, 5.46, 17.35], [1.89, 3.28, 18.4], [1.85, 5.46, 19.72], [3.72, 6.57, 20.7], [3.73, 4.36, 21.27], [3.69, 6.58, 22.89], [3.71, 4.44, 23.5], [1.82, 5.45, 24.38], [1.9, 7.65, 7.18], [0.0, 8.74, 8.24], [0.0, 6.56, 8.82], [0.0, 8.74, 10.5], [1.89, 9.84, 11.06], [1.89, 7.65, 12.12], [1.89, 9.84, 13.48], [1.89, 7.65, 14.53], [0.0, 8.74, 15.08], [1.89, 7.65, 16.8], [0.0, 8.74, 17.35], [0.0, 6.56, 18.4], [3.77, 8.8, 19.75], [1.91, 9.85, 20.83], [1.83, 7.68, 21.27], [1.94, 9.76, 23.15], [1.78, 7.56, 23.53], [3.45, 7.95, 25.0], [0.0, 10.93, 7.18], [1.89, 12.02, 8.24], [1.89, 9.84, 8.82], [1.89, 12.02, 10.5], [3.79, 13.12, 11.06], [0.0, 10.93, 12.12], [3.79, 13.12, 13.48], [0.0, 10.93, 14.53], [1.89, 12.02, 15.08], [3.79, 10.93, 16.8], [1.89, 12.02, 17.35], [1.89, 9.84, 18.4], [1.91, 12.05, 19.81], [0.03, 13.14, 20.87], [0.03, 10.94, 21.44], [0.05, 13.12, 23.16], [0.09, 10.94, 23.7], [2.1, 11.92, 24.72], [1.9, 14.21, 7.18], [0.0, 15.3, 8.24], [0.0, 13.12, 8.82], [0.0, 15.3, 10.5], [1.89, 16.39, 11.06], [1.89, 14.21, 12.12], [1.89, 16.39, 13.48], [1.89, 14.21, 14.53], [0.0, 15.3, 15.08], [1.89, 14.21, 16.8], [0.0, 15.3, 17.35], [0.0, 13.12, 18.4], [0.01, 15.32, 19.83], [1.9, 16.41, 20.91], [1.92, 14.23, 21.47], [1.87, 16.44, 23.21], [1.91, 14.19, 23.77], [3.59, 15.33, 24.81], [0.0, 17.49, 7.18], [1.89, 18.58, 8.24], [1.89, 16.39, 8.82], [1.89, 18.58, 10.5], [3.79, 0.0, 11.06], [0.0, 17.49, 12.12], [3.79, 19.67, 13.48], [0.0, 17.49, 14.53], [1.89, 18.58, 15.08], [3.79, 17.49, 16.8], [1.89, 18.58, 17.35], [1.89, 16.39, 18.4], [1.91, 18.54, 19.79], [0.07, 19.66, 20.86], [3.78, 17.51, 21.49], [0.14, 0.1, 23.18], [3.79, 17.5, 23.78], [2.25, 18.81, 24.88], [1.03, 15.31, 37.55], [2.93, 17.27, 37.55], [2.93, 15.3, 35.53], [1.04, 17.27, 35.46], [2.93, 17.27, 33.38], [1.04, 15.31, 33.4], [1.04, 17.27, 31.29], [2.93, 15.3, 31.29], [1.04, 15.31, 29.18], [2.93, 17.26, 29.19], [2.86, 19.12, 26.96], [1.02, 17.23, 27.21], [1.03, 11.37, 37.55], [2.93, 13.34, 37.55], [2.93, 11.37, 35.53], [1.04, 13.34, 35.46], [2.93, 13.34, 33.38], [1.04, 11.37, 33.4], [1.03, 13.34, 31.28], [2.92, 11.38, 31.27], [1.02, 11.41, 29.15], [2.91, 13.36, 29.17], [2.98, 15.33, 26.97], [1.02, 13.43, 27.16], [1.03, 7.44, 37.55], [2.93, 9.4, 37.55], [2.93, 7.44, 35.53], [1.04, 9.4, 35.46], [2.93, 9.4, 33.38], [1.04, 7.44, 33.4], [1.03, 9.41, 31.26], [2.94, 7.44, 31.25], [1.05, 7.46, 29.12], [2.92, 9.44, 29.13], [2.84, 11.51, 26.98], [1.01, 9.54, 27.11], [1.03, 3.5, 37.55], [2.93, 5.47, 37.55], [2.93, 3.5, 35.53], [1.04, 5.47, 35.46], [2.93, 5.47, 33.38], [1.04, 3.5, 33.4], [1.05, 5.47, 31.25], [2.93, 3.5, 31.26], [1.04, 3.47, 29.13], [2.96, 5.46, 29.13], [3.0, 7.5, 26.96], [1.06, 5.44, 27.13], [1.03, 19.24, 37.55], [2.93, 1.54, 37.55], [2.93, 19.24, 35.53], [1.04, 1.54, 35.46], [2.93, 1.53, 33.38], [1.04, 19.24, 33.4], [1.03, 1.53, 31.27], [2.92, 19.23, 31.29], [1.03, 19.19, 29.18], [2.92, 1.5, 29.17], [2.97, 3.38, 26.96], [1.03, 1.41, 27.21]], "largest_force_eV_per_A": 0.028}, "run_times": ["structure search with the learned potential PET-MAD and D3 (168 atoms): 309 s on 16 vCPUs (AMD EPYC).", "r²SCAN+rVV10 potentials and edges of a bulk crystal in our DFT code (6 atoms): 11 s on 16 vCPUs (AMD EPYC).", "HSE06 band edges of a bulk crystal in our DFT code (6 atoms): 9 s on 16 vCPUs (AMD EPYC).", "r²SCAN+rVV10 relaxation of a slab in our DFT code, 5 runs (60 to 168 atoms): 55 to 1,266 s each on 16 vCPUs (AMD EPYC).", "r²SCAN+rVV10 single point of a slab in our DFT code, 5 runs (60 to 168 atoms): 21 to 320 s each on 16 vCPUs (AMD EPYC, Intel Xeon)."]}